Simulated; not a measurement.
{"property": "how strain changes a point defect's energies", "host": "zinc-blende InP", "formula": "InP", "defect": "Cd on a site of In paired with an interstitial H", "symbol": "Cd_In–H_i", "method": "Plane-wave PAW DFT, in a supercell of 256 sites with one k-point away from Γ, Gaussian smearing of 0.01 eV and no symmetry, at 0 K and without vibrations, dispersion or spin–orbit coupling. Each charge starts from its own lowest site, structure and spin, which a search of many sites, rebonded shapes and random moves had found in r²SCAN and HSE06, without strain and with an older build. HSE06 relaxed the atoms to 0.005 eV/Å without strain, and to 0.01 at each strain of the series. DD-r²SCAN and r²SCAN each moved the atoms again, without strain. Each method has its own lattice and elastic constants, and its cutoff's middle is 510 eV in HSE06, 570 eV in DD-r²SCAN and 570 eV in r²SCAN. DD-r²SCAN is a dielectric-dependent global hybrid on r²SCAN, whose 10.3% of exact exchange is the inverse of r²SCAN's optical permittivity. Each relaxed cell was searched for lower electronic states. A strained one starts from the unstrained structure and magnetic order, so another form may come lower under strain. Dipoles come from the stress less the perfect supercell's, averaged over the defect's own symmetry.", "known_error": "Against measurements, and as a share of their mean size, HSE06 missed the volumes of 12 dopants in Si, Ge, GaAs and diamond by 20% on average, the pressure shifts of 16 levels in Si, Ge, GaAs and InP by 19%, and the traceless dipoles of 6 defects in Si and diamond by 26%, with every clear sign right. Most of those levels' shifts are largely the band's own. No other host was checked, and so no oxide or nitride.", "definitions": "Strain and stress are positive in tension. The conventional cell's a lies along x and its b in the plane of x and y, and tensors are listed as xx, yy, zz, yz, xz and xy. The elastic dipole is minus the formation energy's slope in the strain, with the atoms' chemical potentials fixed. The relaxation volume is that energy's slope in the pressure, where 1 Å³ is 6.24 meV/GPa. It's the crystal's change of volume at a fixed number of sites. An atom's listed neighbours are only its nearest, and may leave out bonds that are over about a tenth longer. Under biaxial strain the crystal is a film on the named plane with a free face, and under uniaxial stress a bar along the named direction with free sides, both by linear elasticity. Slopes are for the printed orientation under each equivalent plane or direction. The series takes at each sign the one that lowers the energy most, as if the defect could turn.", "notes": [], "host_crystal": {"space_group": "F-43m", "a_b_c_Å": {"HSE06": [5.902, 5.902, 5.902], "DD-r²SCAN": [5.892, 5.892, 5.892], "r²SCAN": [5.907, 5.907, 5.907]}, "volume_per_atom_Å3": {"HSE06": 25.7, "DD-r²SCAN": 25.57, "r²SCAN": 25.76}, "bulk_modulus_GPa": {"HSE06": 69, "DD-r²SCAN": 71, "r²SCAN": 68}, "elastic_constants_in_HSE06_GPa": {"C11": 100, "C12": 54, "C44": 47}, "band_gap_eV": {"HSE06": 1.36, "DD-r²SCAN": 1.53, "r²SCAN": 1.03}, "gap_under_pressure_meV_per_GPa": {"HSE06": 88.6, "DD-r²SCAN": 87.6, "r²SCAN": 85.4}}, "states": [{"charge": 0, "net_spin_μB": 0, "structure_in_HSE06": {"point_group_within_0.04_Å": "3m", "in_words": "One H lies between the sites, with 1 P at 1.41 Å. One Cd has 1 H at 2.16 Å and 3 P at 2.50 Å, and lies 0.64 Å from a site of In, which in the perfect crystal has 4 neighbours at a mean 2.56 Å. The host's other largest moves are P by 0.38 Å.", "nearest_atoms_Å": ["H -0.62 0.62 0.62", "Cd 0.62 -0.62 -0.62", "P -1.44 1.44 1.44", "P 1.78 1.26 -1.78", "P 1.78 -1.78 1.26", "P -1.26 -1.78 -1.78"]}, "Bader_charges_and_volumes_in_HSE06": "H -0.52 e and 9.0 Å³; Cd +0.62 e and 22.5 Å³; the perfect host's In +0.99 e and 21.4 Å³; the perfect host's P -0.99 e and 30.0 Å³", "elastic_dipole_eV": {"HSE06": [5.0, 5.0, 5.0, 0.5, -0.5, -0.5], "DD-r²SCAN": [4.8, 4.8, 4.8, 0.4, -0.4, -0.4], "r²SCAN": [4.6, 4.6, 4.6, 0.3, -0.3, -0.3]}, "relaxation_volume_Å3": {"HSE06": 11.5, "DD-r²SCAN": 10.9, "r²SCAN": 10.8}, "slopes_of_the_formation_energy": {"meV_per_%_of_biaxial_strain": {"(0 0 1), (0 1 0), (1 0 0)": {"HSE06": -46, "DD-r²SCAN": -44, "r²SCAN": -42}}, "meV_per_%_of_strain_under_uniaxial_stress": {"[1 1 0], [0 1 -1], [1 0 1]": {"HSE06": -18, "DD-r²SCAN": -18, "r²SCAN": -17}, "[1 -1 0], [1 0 -1], [0 1 1]": {"HSE06": -28, "DD-r²SCAN": -25, "r²SCAN": -24}}}}], "agreement_of_the_methods": "Each of the defect's volumes and slopes has 3 methods. Of the 4 that aren't close to zero, they agree on every sign, and their range is a median 8% of the largest size.", "series_in_HSE06": {"hydrostatic_pressure": {"volume_change_%": [-1.5, 0.0, 1.5], "pressure_GPa": [1.08, 0.0, -1.0], "band_gap_eV": [1.456, 1.364, 1.272], "charge_0": {"change_in_formation_energy_meV": [75, 0, -74], "mean_distance_from_H_to_its_1_nearest_P_Å": [1.409, 1.411, 1.413], "mean_distance_from_Cd_to_its_1_nearest_H_Å": [2.137, 2.162, 2.188]}}, "biaxial_strain_on_(0 0 1)_unless_another_is_named": {"strain_%": [-2.0, -1.0, 0.0, 1.0, 2.0], "stress_GPa": [-2.05, -0.99, 0.0, 0.94, 1.82], "volume_change_per_unit_strain": 0.93, "band_gap_eV": [1.398, 1.384, 1.364, 1.24, 1.119], "charge_0": {"change_in_formation_energy_meV": [75, 42, 0, -49, -104], "mean_distance_from_H_to_its_1_nearest_P_Å": [1.411, 1.411, 1.411, 1.413, 1.414], "mean_distance_from_Cd_to_its_1_nearest_H_Å": [2.144, 2.152, 2.162, 2.18, 2.201]}}, "uniaxial_stress_along_[1 1 0]_unless_another_is_named": {"strain_%": [-1.0, 0.0, 1.0], "stress_GPa": [-0.97, 0.0, 0.94], "volume_change_per_unit_strain": 0.46, "band_gap_eV": [1.339, 1.364, 1.302], "charge_0": {"direction": ["[1 1 0]", null, "[1 -1 0]"], "change_in_formation_energy_meV": [18, 0, -31], "mean_distance_from_H_to_its_1_nearest_P_Å": [1.412, 1.411, 1.412], "mean_distance_from_Cd_to_its_1_nearest_H_Å": [2.163, 2.162, 2.182]}}}, "run_times": ["HSE06 relaxation and search for lower states of the perfect supercell, in the DFT code (256 atoms): 87 s on one H200.", "HSE06 relaxation and search for lower states, in the DFT code (257 atoms): 122 s on one H100.", "HSE06 relaxations and searches for lower states under strain of the perfect supercell, in the DFT code, 3 runs (256 atoms): 165 to 314 s each on one H200.", "HSE06 relaxations and searches for lower states under strain of the perfect supercell, in the DFT code (256 atoms): 186 s on one H100.", "HSE06 relaxations and searches for lower states under strain, in the DFT code (257 atoms): 836 s on one H100.", "DD-r²SCAN relaxation and search for lower states of the perfect supercell, in the DFT code (256 atoms): 119 s on one H200.", "DD-r²SCAN relaxation and search for lower states, in the DFT code (257 atoms): 149 s on one H100.", "r²SCAN relaxation and search for lower states of the perfect supercell, in the DFT code (256 atoms): 238 s on 32 vCPUs (AMD EPYC).", "r²SCAN relaxation and search for lower states, in the DFT code (257 atoms): 514 s on 32 vCPUs (AMD EPYC 9755)."]}